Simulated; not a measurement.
{"material": "amorphous Si₅₁Mg₂₂Y₁₆Sc₁₁ oxide", "family": "silicate, aluminate and oxynitride glasses", "design": {"Al": 0, "Mg": 22, "Sr": 0, "La": 0, "Y": 16, "Sc": 11, "Ta": 0, "Ti": 0, "nitrogen": 0}, "nominal_atomic_percent": {"Si": 19.28, "Mg": 8.32, "Y": 6.05, "Sc": 4.16, "O": 62.19}, "method": "One small cell of this glass, which a learned potential quenched from the melt. r²SCAN in the DFT code relaxed the atoms without spin, in a cell whose volume the potential had set, and HSE06 was run on the result. A gap lies between a cell's highest filled and lowest empty levels at Γ, so tail and defect states count. The formation energy is from the elements' crystals and O₂ and N₂ molecules, with no correction. The quench is many orders of magnitude faster than any real melt's, and the glass has no hydrogen or pores, so a deposited film may be denser or lighter. This composition may crystallise or unmix when it is really melted.", "check_against_measurements": "None of these values has been checked against measurements.", "atoms_in_the_cell": {"Mg": 7, "O": 49, "Sc": 3, "Si": 15, "Y": 5}, "shows_crystalline_order": false, "formation_energy_ev_per_atom": -3.157, "r2scan_gap_ev": 4.812, "hse06_gap_ev": 5.886, "relaxation": {"converged": true, "steps": 8, "energy_change_ev": -0.092, "largest_force_left_ev_per_angstrom": 0.021}, "structure_from_the_learned_potential": {"cubic_cell_side_angstrom": 10.098, "positions_angstrom": {"Mg": [[9.093, 5.925, 7.245], [6.752, 3.564, 6.835], [2.165, 0.374, 8.246], [9.861, 3.902, 5.057], [4.563, 5.472, 6.807], [3.048, 0.263, 5.029], [7.369, 1.496, 4.844]], "O": [[7.04, 9.071, 3.002], [7.366, 0.963, 0.569], [1.501, 8.484, 2.484], [1.075, 5.88, 2.536], [7.926, 3.397, 5.155], [8.045, 4.434, 8.183], [6.526, 1.87, 3.143], [9.782, 0.448, 2.016], [5.992, 8.089, 4.996], [0.456, 7.378, 7.784], [6.113, 1.787, 6.329], [3.567, 2.057, 4.341], [7.953, 7.626, 7.145], [3.558, 7.39, 5.685], [4.528, 9.775, 6.38], [3.979, 6.214, 0.403], [2.126, 8.896, 9.364], [6.621, 4.246, 0.538], [6.901, 6.448, 9.358], [6.897, 4.857, 3.056], [3.309, 4.312, 5.817], [3.457, 1.707, 7.239], [5.009, 9.853, 0.824], [1.484, 6.569, 10.052], [9.638, 8.415, 10.08], [5.502, 0.839, 8.616], [3.88, 2.631, 0.702], [4.071, 4.324, 3.122], [9.49, 3.806, 2.936], [1.392, 3.433, 1.342], [2.481, 4.238, 9.316], [5.413, 7.633, 7.575], [8.486, 5.857, 5.064], [9.154, 7.725, 2.748], [0.621, 7.436, 4.749], [1.644, 3.836, 3.977], [5.058, 7.298, 2.497], [0.379, 2.234, 5.984], [1.216, 0.451, 4.115], [8.913, 0.169, 5.298], [1.418, 9.991, 6.49], [0.602, 4.977, 6.534], [2.467, 0.516, 1.753], [1.638, 1.962, 9.2], [6.037, 5.043, 5.626], [5.495, 4.4, 8.196], [3.045, 6.172, 7.908], [6.961, 8.938, 9.368], [4.315, 9.54, 3.535]], "Sc": [[1.704, 6.698, 6.356], [8.457, 9.208, 1.363], [5.246, 5.321, 1.9]], "Si": [[5.582, 8.526, 3.406], [2.817, 5.826, 9.453], [3.261, 3.649, 4.336], [0.881, 4.262, 2.595], [2.399, 2.884, 0.191], [1.146, 0.068, 2.513], [6.75, 4.83, 9.126], [6.889, 7.69, 8.33], [0.355, 0.677, 5.546], [4.839, 8.19, 6.163], [0.547, 7.289, 3.133], [7.265, 4.849, 4.619], [4.932, 1.111, 7.152], [6.184, 0.187, 9.901], [0.814, 7.882, 9.287]], "Y": [[1.888, 3.333, 7.288], [8.354, 8.087, 4.87], [3.396, 8.434, 1.168], [7.793, 2.895, 1.855], [4.524, 1.472, 2.385]]}}, "structure_relaxed_by_dft": {"cubic_cell_side_angstrom": 10.098, "positions_angstrom": {"Mg": [[9.062, 5.909, 7.236], [6.72, 3.57, 6.835], [2.137, 0.39, 8.237], [9.849, 3.902, 5.068], [4.561, 5.482, 6.809], [3.053, 0.277, 5.029], [7.366, 1.531, 4.815]], "O": [[7.052, 9.084, 3.016], [7.389, 0.946, 0.55], [1.491, 8.465, 2.466], [1.036, 5.862, 2.515], [7.914, 3.412, 5.179], [8.013, 4.424, 8.187], [6.564, 1.91, 3.094], [9.78, 0.427, 2.009], [5.993, 8.108, 5.012], [0.468, 7.375, 7.78], [6.064, 1.796, 6.278], [3.558, 2.054, 4.337], [7.95, 7.601, 7.171], [3.58, 7.36, 5.704], [4.495, 9.769, 6.397], [3.991, 6.22, 0.403], [2.147, 8.903, 9.331], [6.596, 4.212, 0.534], [6.868, 6.424, 9.375], [6.914, 4.886, 3.06], [3.333, 4.283, 5.829], [3.439, 1.702, 7.269], [5.011, 9.864, 0.812], [1.504, 6.595, 10.056], [9.666, 8.434, 10.064], [5.544, 0.861, 8.602], [3.856, 2.611, 0.682], [4.117, 4.281, 3.117], [9.493, 3.78, 2.989], [1.364, 3.383, 1.371], [2.452, 4.244, 9.361], [5.406, 7.618, 7.58], [8.487, 5.867, 5.07], [9.137, 7.713, 2.738], [0.616, 7.426, 4.73], [1.67, 3.872, 3.99], [5.056, 7.32, 2.515], [0.432, 2.246, 5.976], [1.231, 0.468, 4.094], [8.932, 0.203, 5.276], [1.424, 9.986, 6.47], [0.597, 4.989, 6.539], [2.468, 0.499, 1.74], [1.595, 1.966, 9.206], [6.041, 5.073, 5.637], [5.465, 4.387, 8.2], [3.014, 6.124, 7.903], [6.955, 8.914, 9.383], [4.337, 9.571, 3.554]], "Sc": [[1.703, 6.709, 6.362], [8.484, 9.193, 1.34], [5.282, 5.341, 1.931]], "Si": [[5.591, 8.549, 3.421], [2.82, 5.819, 9.469], [3.281, 3.648, 4.343], [0.878, 4.244, 2.616], [2.375, 2.87, 0.198], [1.153, 0.051, 2.507], [6.719, 4.807, 9.125], [6.876, 7.665, 8.345], [0.372, 0.691, 5.532], [4.837, 8.191, 6.177], [0.536, 7.274, 3.117], [7.271, 4.863, 4.633], [4.92, 1.116, 7.15], [6.196, 0.177, 9.893], [0.841, 7.891, 9.276]], "Y": [[1.898, 3.381, 7.312], [8.355, 8.098, 4.858], [3.396, 8.437, 1.159], [7.841, 2.879, 1.803], [4.519, 1.501, 2.384]]}}, "run_times": ["a learned potential's quench at 7 K/ps in LAMMPS, 4 melts to a run, 4 runs (397 to 402 atoms): 4,968 to 5,038 s each on 4 vCPUs (AMD EPYC).", "a learned potential's quench of 6 small cells in LAMMPS (79 atoms): 217 s on 4 vCPUs (AMD EPYC).", "r²SCAN relaxation, 6 runs (77 to 82 atoms): 28 to 127 s each on 16 vCPUs (AMD EPYC, Intel Xeon).", "r²SCAN single point, 6 runs (77 to 82 atoms): 6 to 12 s each on 16 vCPUs (AMD EPYC).", "HSE06 single point, 6 runs (77 to 82 atoms): 13 to 25 s each on 16 vCPUs (AMD EPYC)."]}